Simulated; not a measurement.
{"material": "P6₃/mmc CuS(0001) on R-3 MgPSe₃(0001)", "family": "metals on semiconductors and insulators", "design": {"substrate": "MgPSe3", "film": "CuS", "fit": 1}, "method": "One abrupt interface between two stoichiometric slabs in vacuum, at 0 K, with the film strained to the substrate. Indices are on the axes of each space group's standard setting. Each crystal was relaxed beforehand in r²SCAN+rVV10 in VASP. The learned potential PET-MAD ranked its faces and endings, and with D3 chose the arrangement, and but for magnetic metals and some other magnets set the film's thinning and inner displacements and each slab's far face, which DFT holds as they are. r²SCAN+rVV10 in our DFT code (PAW, 480 eV, dipole correction) relaxed up to 6 Å on each side of the interface, and the same atoms of each slab alone, for up to three pairs of endings. The values are those of the pair whose joined cell has the lowest energy in that DFT, once their unlike far faces are allowed for. The joined cells have the same atoms, and what one far face costs more than another is taken from single points of the same method, on slabs as wide as one repeat of the ending, which have those far faces, as the potential relaxed them, under the same top. Band edges are those of the unstrained bulk crystals in HSE06, plus any spin–orbit shift, lined up by the atoms' potentials in each slab's middle, and followed to the interface along any field there. The spin–orbit shifts of MgPSe₃ are from r²SCAN in VASP.", "check_against_measurements": {"summary": "The barriers were compared with published measurements on 249 pairs, whatever face was measured and with a pair's two barriers related by its measured gap, and were 0.45 eV off for electrons and 0.53 for holes (root mean square), with the largest misses on wide gaps. Their differences between two substrates under one metal beat predicting none, though for electrons only narrowly without the gaps of over 5 eV, but those between two metals on one substrate didn't: they were 0.44 eV off against 0.38, though 70% of those measured at 0.2 eV or more had the right sign. The works were compared with those of 62 pairs, mostly from liquid drops on ceramics or glass and then raised by 28% (the median by which the solid metals' calculated surface energies exceed their liquids' measured surface tensions), and were 0.76 J/m² too high on average, most of all on nitrides, SiC and diamond, and their differences were worse than predicting none (1.04 against 0.54 J/m²). The dipole is unchecked. Where two metals' barriers were calculated to differ by 0.65 eV or more, the measured difference was typically a third of that, so a ranking of metals is the calculation's, and may not hold in real contacts. The 25 electron barriers that were calculated at 0.6 eV or less, with 1.5 eV or more for holes, were 0.5 eV too low on average. About a fifth of the library was added after this comparison: most of its magnets, ordered alloys and semimetals, every crystal of over 24 atoms, and those with Pr, Nd or a noble gas. Eleven electron barriers with those metals, seven of them Cr's, were then 0.77 eV off, or 0.43 without Cr on BN, which was 2.2 eV too low. Three more were stopped unfinished.", "properties": {"electron barrier": {"bar": "missed, with an error in a change of substrate of 0.63 eV, against a bar of 0.40 and 1.31 for predicting no change", "least_change_taken_as_resolved": "0.65 eV"}, "hole barrier": {"bar": "missed, with an error in a change of substrate of 0.80 eV, against a bar of 0.40 and 1.71 for predicting no change", "least_change_taken_as_resolved": "0.8 eV"}}, "failed": {"a barrier's change between two metals on one substrate": "an error of 0.44 eV, against a bar of 0.40 and 0.38 for predicting no change", "work of separation": "an error in a change of 1.04 J/m², against a bar of 0.45 and 0.54 for predicting no change"}}, "known_limit": "Against measurements of liquid metals on crystals with a gap, this method's works of separation did worse than predicting no change. They are those of ideal, clean faces, and can be many times the measured ones, above all on diamond, SiC and nitrides. Our DFT code often warns that a k-mesh, which is shifted off Γ, lacks the crystal's symmetry. For 107 bulk crystals with that warning, the HSE06 gaps were within 0.1 eV of VASP's. Its effect on the slabs is untested.", "warnings": ["Nothing tests how far the two crystals would react in time, or whether this interface could be grown. Other faces, endings or oxygen contents can give very different values."], "caution": "Some of these results are doubtful; see the notes after them.", "substrate": {"formula": "MgPSe3", "space_group": "R-3", "lattice_lengths_A": [6.392, 6.392, 20.19], "face": "(0001)", "cells_in_the_ending": 1, "outer_planes_before_relaxing": "Se₃, P at 0.6 Å, Mg₂ at 1.7 Å, P at 2.8 Å", "on_the_relaxed_bare_face": "each element's outermost atom lies at a depth of 0.0 Å for Se, 0.6 Å for P and 1.7 Å for Mg", "hse06_gap_eV": 3.0, "r2scan_rvv10_gap_without_spin_orbit_coupling_eV": 2.45, "spin_orbit_coupling_included": true, "bare_ionisation_energy_eV": 6.61, "bare_electron_affinity_eV": 3.61}, "film": {"formula": "CuS", "space_group": "P6_3/mmc", "lattice_lengths_A": [3.755, 3.755, 16.253], "face": "(0001)", "cells_in_the_ending": 1, "outer_planes_before_relaxing": "CuS, Cu at 2.3 Å", "on_the_relaxed_bare_face": "each element's outermost atom lies at a depth of 0.0 Å for Cu and 0.0 Å for S", "note": "The lattice lengths are the unstrained crystal's, and the bare levels the strained film's.", "bare_work_function_eV": 5.5}, "fit": "3 cells of CuS(0001) on 1 of MgPSe₃(0001), with [1-100] along [1-210], in 35.4 Å² and 66 atoms; the film is strained by −1.7% and −1.7% in the plane and +0.9% along its normal", "values": {"electron_barrier_eV": 0.8, "hole_barrier_eV": 2.2, "work_of_separation_J_per_m2": 0.4, "shortest_distance_across_A": 2.74, "interface_dipole_eV": 1.09}, "standard_errors": {}, "definitions": {"electron_barrier_eV": "The substrate's conduction edge less the Fermi level.", "hole_barrier_eV": "The Fermi level less the substrate's valence edge.", "work_of_separation_J_per_m2": "The energy to part the interface into two relaxed slabs, with the film still strained.", "shortest_distance_across_A": "The shortest distance between an atom of the substrate and one of the film.", "interface_dipole_eV": "How far joining raises the film's levels against the substrate's, from where a common vacuum level puts them."}, "search": ["the learned potential PET-MAD, with D3's dispersion, relaxed 32 placings of 2 pairs of endings, and has a work of separation of 0.57 J/m² for this one", "MgPSe₃ ends, before relaxing and in one cell of its face, in Se₃, P at 0.6 Å, Mg₂ at 1.7 Å, P at 2.8 Å", "CuS ends, before relaxing and in one cell of its face, in CuS, Cu at 2.3 Å"], "other_endings": ["in the same DFT with CuS ending in Cu, S at 0.7 Å, S at 2.8 Å, which ranks 0.35 J/m² behind: electron barrier 0.56 eV, hole barrier 2.44 eV, dipole −0.54 eV and work of separation 0.75 J/m², with a bare work function of 3.62 eV for CuS and Cu–Se nearest across (its joined cell's furthest atom, of Se, moved 0.15 Å)"], "bonding": "shortest distance across 2.74 Å (Cu–Se, the film's atom first); contacts within 1.17 times their covalent radii and 0.7 Å of both atoms' shortest: Cu–Se 8.5 per nm² at 2.74–2.75 Å", "structure": {"cell_A": [[6.392, 0.0, 0.0], [-3.196, 5.535, 0.0], [0.0, 0.0, 48.0]], "symbols": "Se Se Se P Mg Mg P Se Se Se Se Se Se P Mg Mg P Se Se Se Se Se Se P Mg Mg P Se Se Se Cu S S Cu Cu S Cu S S Cu Cu S Cu S S Cu Cu S Cu S S Cu Cu S Cu S S Cu Cu S Cu S S Cu Cu S", "substrate_atoms": 30, "positions_from_the_learned_potential_A": [[4.24, 3.67, 7.19], [4.25, 0.02, 7.19], [1.08, 1.84, 7.19], [3.19, 1.84, 7.79], [-0.0, 3.69, 8.9], [6.39, 0.0, 8.91], [3.2, 1.85, 10.01], [2.15, 0.02, 10.61], [2.13, 3.67, 10.61], [5.3, 1.86, 10.61], [1.04, 1.84, 13.9], [-2.12, 3.72, 13.9], [1.09, 5.51, 13.9], [0.0, 0.0, 14.5], [3.2, 1.85, 15.59], [0.0, 3.69, 15.64], [3.2, 5.54, 16.72], [2.16, 3.7, 17.32], [5.32, 1.82, 17.32], [2.11, 0.02, 17.32], [1.04, 5.49, 20.64], [1.05, 1.84, 20.64], [4.27, 3.66, 20.64], [-0.01, 3.66, 21.24], [3.19, 5.51, 22.3], [3.19, 1.82, 22.31], [-0.01, 3.66, 23.45], [5.32, 1.82, 24.04], [-1.07, 5.5, 24.04], [2.12, 3.67, 24.04], [4.23, 3.65, 40.81], [-0.03, 3.65, 40.56], [-0.02, 3.64, 38.37], [5.3, 1.8, 37.65], [4.26, 3.66, 35.35], [5.32, 1.81, 35.34], [5.32, 1.81, 33.02], [-0.01, 3.66, 32.29], [-0.01, 3.65, 30.2], [4.25, 3.65, 29.44], [5.32, 1.81, 26.67], [4.25, 3.65, 27.21], [1.03, 5.49, 40.81], [3.16, 5.49, 40.56], [3.17, 5.49, 38.37], [2.11, 3.64, 37.65], [1.06, 5.5, 35.35], [2.13, 3.66, 35.34], [2.12, 3.66, 33.02], [3.19, 5.5, 32.29], [3.19, 5.49, 30.2], [1.06, 5.5, 29.44], [2.12, 3.65, 26.65], [1.06, 5.5, 27.21], [1.03, 1.8, 40.81], [3.16, 1.8, 40.56], [3.17, 1.8, 38.37], [-1.09, 5.49, 37.65], [1.06, 1.81, 35.35], [-1.07, 5.5, 35.34], [-1.07, 5.5, 33.02], [3.19, 1.81, 32.29], [3.19, 1.8, 30.2], [1.06, 1.8, 29.44], [-1.08, 5.5, 26.66], [1.06, 1.81, 27.21]], "relaxed_positions_A": [[4.24, 3.67, 7.19], [4.25, 0.02, 7.19], [1.08, 1.84, 7.19], [3.19, 1.84, 7.79], [-0.0, 3.69, 8.9], [6.39, 0.0, 8.91], [3.2, 1.85, 10.01], [2.15, 0.02, 10.61], [2.13, 3.67, 10.61], [5.3, 1.86, 10.61], [1.04, 1.84, 13.9], [-2.12, 3.72, 13.9], [1.09, 5.51, 13.9], [0.0, 0.0, 14.5], [3.2, 1.85, 15.59], [0.0, 3.69, 15.64], [3.2, 5.54, 16.72], [2.16, 3.7, 17.32], [5.32, 1.82, 17.32], [2.11, 0.02, 17.32], [1.04, 5.5, 20.59], [1.06, 1.84, 20.59], [4.27, 3.66, 20.59], [-0.01, 3.67, 21.2], [3.19, 5.51, 22.29], [3.19, 1.82, 22.31], [-0.01, 3.67, 23.42], [5.33, 1.83, 24.03], [-1.07, 5.5, 24.03], [2.11, 3.67, 24.03], [4.23, 3.64, 40.84], [-0.03, 3.64, 40.59], [-0.02, 3.64, 38.4], [5.3, 1.8, 37.68], [4.26, 3.66, 35.37], [5.32, 1.81, 35.37], [5.32, 1.81, 33.04], [-0.01, 3.66, 32.32], [-0.01, 3.65, 30.22], [4.25, 3.65, 29.46], [5.32, 1.81, 26.77], [4.24, 3.66, 27.22], [1.03, 5.49, 40.84], [3.16, 5.49, 40.59], [3.17, 5.49, 38.4], [2.11, 3.64, 37.68], [1.06, 5.5, 35.37], [2.13, 3.66, 35.37], [2.12, 3.66, 33.04], [3.19, 5.5, 32.32], [3.19, 5.5, 30.23], [1.06, 5.5, 29.46], [2.12, 3.65, 26.77], [1.06, 5.51, 27.22], [1.03, 1.8, 40.84], [3.16, 1.8, 40.59], [3.17, 1.8, 38.4], [-1.09, 5.49, 37.68], [1.06, 1.81, 35.37], [-1.07, 5.5, 35.37], [-1.07, 5.5, 33.04], [3.19, 1.81, 32.32], [3.19, 1.81, 30.23], [1.06, 1.81, 29.47], [-1.07, 5.5, 26.77], [1.06, 1.81, 27.22]], "largest_force_eV_per_A": 0.013}, "notes_on_the_results": {"warnings": ["The comparison with measurements ranked the pairs of endings by their works of separation less the learned potential's costs of cutting their faces, and wasn't repeated with this ranking."]}, "run_times": ["structure search with the learned potential PET-MAD and D3 (66 atoms): 161 s on 16 vCPUs (AMD EPYC).", "r²SCAN+rVV10 potentials and edges of a bulk crystal in our DFT code (10 atoms): 7 s on 16 vCPUs (AMD EPYC).", "HSE06 band edges of a bulk crystal in our DFT code (10 atoms): 19 s on 16 vCPUs (Intel Xeon).", "r²SCAN+rVV10 relaxation of a slab in our DFT code, 5 runs (30 to 66 atoms): 20 to 257 s each on 16 vCPUs (AMD EPYC, Intel Xeon).", "r²SCAN+rVV10 single point of a slab in our DFT code, 5 runs (30 to 66 atoms): 31 to 169 s each on 16 vCPUs (AMD EPYC).", "r²SCAN+rVV10 single points of two or three slabs that differ in their far faces, for the ranking, in our DFT code (12 to 24 atoms): 67 s on 16 vCPUs (Intel Xeon).", "HSE06 band edges of MgPSe₃, at listed points and over the zone, in our DFT code (10 atoms): 19 s on 16 vCPUs (AMD EPYC)."]}